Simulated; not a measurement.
{"material": "amorphous Al₄₂Si₄₀Ta₁₈ oxynitride with 21% N", "family": "silicate, aluminate and oxynitride glasses", "design": {"Al": 42, "Mg": 0, "Sr": 0, "La": 0, "Y": 0, "Sc": 0, "Ta": 18, "Ti": 0, "nitrogen": 21}, "nominal_atomic_percent": {"Al": 15.55, "Si": 14.81, "Ta": 6.66, "O": 49.76, "N": 13.23}, "method": "One small cell of this glass, which a learned potential quenched from the melt. r²SCAN in the DFT code relaxed the atoms without spin, in a cell whose volume the potential had set, and HSE06 was run on the result. A gap lies between a cell's highest filled and lowest empty levels at Γ, so tail and defect states count. The formation energy is from the elements' crystals and O₂ and N₂ molecules, with no correction. The quench is many orders of magnitude faster than any real melt's, and the glass has no hydrogen or pores, so a deposited film may be denser or lighter. This composition may crystallise, unmix or lose nitrogen when it is really melted.", "check_against_measurements": "None of these values has been checked against measurements.", "atoms_in_the_cell": {"Al": 13, "N": 10, "O": 41, "Si": 12, "Ta": 5}, "shows_crystalline_order": false, "formation_energy_ev_per_atom": -2.598, "r2scan_gap_ev": 2.897, "hse06_gap_ev": 3.916, "relaxation": {"converged": true, "steps": 7, "energy_change_ev": -0.288, "largest_force_left_ev_per_angstrom": 0.018}, "structure_from_the_learned_potential": {"cubic_cell_side_angstrom": 10.218, "positions_angstrom": {"Al": [[4.384, 0.084, 3.659], [8.173, 6.455, 4.741], [9.819, 0.858, 9.979], [5.079, 9.287, 6.61], [6.956, 8.43, 2.632], [2.503, 2.299, 2.583], [0.507, 6.289, 0.03], [5.97, 1.813, 5.859], [6.399, 6.423, 7.34], [5.103, 7.702, 4.502], [0.567, 8.353, 8.569], [9.437, 9.224, 4.247], [8.05, 3.448, 4.095]], "N": [[6.492, 0.185, 6.532], [9.087, 4.966, 4.067], [4.026, 3.324, 2.54], [5.174, 1.568, 4.273], [3.869, 9.235, 5.149], [2.919, 3.075, 8.555], [1.382, 5.75, 3.823], [4.74, 2.416, 7.025], [8.203, 1.045, 0.54], [6.277, 1.638, 1.892]], "O": [[6.83, 7.247, 3.98], [6.509, 3.871, 3.448], [5.386, 5.042, 7.439], [1.477, 8.457, 7.098], [5.54, 0.601, 9.721], [1.128, 4.852, 9.589], [7.402, 7.853, 1.087], [4.441, 4.55, 10.215], [8.963, 9.249, 5.927], [1.265, 7.938, 10.175], [2.506, 3.703, 5.937], [0.468, 2.241, 9.459], [7.454, 2.947, 5.806], [6.446, 2.905, 9.474], [4.022, 6.47, 4.013], [8.682, 2.043, 3.274], [8.736, 4.295, 7.869], [2.291, 7.986, 2.645], [9.947, 2.923, 5.93], [5.335, 8.946, 3.047], [6.892, 6.484, 8.998], [5.177, 8.243, 10.032], [8.067, 6.368, 6.526], [0.474, 0.163, 1.183], [2.25, 3.187, 0.94], [8.153, 9.77, 3.037], [0.879, 9.738, 4.371], [2.917, 0.546, 2.637], [7.404, 8.909, 8.779], [0.371, 5.536, 6.415], [4.06, 9.46, 7.975], [9.443, 7.472, 3.864], [3.173, 9.89, 0.123], [9.818, 6.783, 8.63], [8.526, 1.627, 7.805], [5.61, 7.609, 6.296], [9.871, 9.816, 8.705], [1.273, 2.873, 3.646], [2.941, 5.743, 1.643], [9.994, 6.135, 1.571], [2.259, 1.165, 6.513]], "Si": [[7.916, 1.088, 2.243], [5.492, 2.68, 3.049], [6.622, 1.591, 0.208], [3.543, 4.292, 1.283], [2.728, 6.457, 3.097], [9.374, 5.732, 7.421], [3.062, 2.534, 6.949], [4.511, 9.618, 9.49], [6.759, 7.825, 9.845], [1.605, 3.332, 9.59], [10.072, 6.049, 3.153], [8.69, 2.958, 6.931]], "Ta": [[4.934, 3.649, 8.545], [0.947, 4.161, 4.998], [1.952, 9.347, 1.397], [2.086, 9.653, 5.811], [8.114, 10.001, 7.416]]}}, "structure_relaxed_by_dft": {"cubic_cell_side_angstrom": 10.218, "positions_angstrom": {"Al": [[4.391, 0.101, 3.667], [8.196, 6.446, 4.758], [9.814, 0.816, 9.988], [5.085, 9.29, 6.588], [6.974, 8.421, 2.639], [2.534, 2.314, 2.57], [0.51, 6.278, 0.049], [5.943, 1.854, 5.858], [6.398, 6.408, 7.353], [5.109, 7.684, 4.491], [0.568, 8.338, 8.573], [9.448, 9.229, 4.272], [8.072, 3.461, 4.058]], "N": [[6.497, 0.2, 6.474], [9.091, 4.973, 4.075], [4.043, 3.361, 2.513], [5.128, 1.612, 4.285], [3.852, 9.249, 5.154], [2.907, 3.109, 8.562], [1.39, 5.733, 3.811], [4.735, 2.357, 7.093], [8.199, 1.004, 0.549], [6.289, 1.666, 1.915]], "O": [[6.841, 7.227, 3.985], [6.515, 3.887, 3.477], [5.459, 4.975, 7.341], [1.506, 8.438, 7.118], [5.547, 0.625, 9.716], [1.047, 4.831, 9.567], [7.378, 7.911, 1.058], [4.41, 4.56, 10.177], [8.955, 9.211, 5.952], [1.303, 7.92, 10.164], [2.564, 3.671, 5.936], [0.493, 2.19, 9.492], [7.472, 2.947, 5.799], [6.475, 2.921, 9.49], [4.02, 6.484, 3.964], [8.692, 2.038, 3.271], [8.755, 4.277, 7.863], [2.246, 7.989, 2.618], [9.995, 2.925, 5.937], [5.352, 8.95, 3.077], [6.773, 6.463, 9.045], [5.12, 8.287, 10.045], [8.08, 6.366, 6.553], [0.471, 0.088, 1.219], [2.223, 3.225, 0.948], [8.147, 9.771, 3.061], [0.892, 9.738, 4.445], [2.945, 0.533, 2.584], [7.305, 8.863, 8.692], [0.408, 5.515, 6.44], [4.069, 9.494, 7.938], [9.442, 7.478, 3.877], [3.114, 9.982, 0.016], [9.801, 6.781, 8.646], [8.547, 1.609, 7.775], [5.613, 7.608, 6.298], [9.849, 9.772, 8.736], [1.313, 2.856, 3.657], [2.92, 5.767, 1.613], [9.981, 6.179, 1.585], [2.206, 1.163, 6.568]], "Si": [[7.912, 1.091, 2.246], [5.489, 2.717, 3.058], [6.621, 1.608, 0.232], [3.537, 4.314, 1.26], [2.714, 6.462, 3.074], [9.411, 5.71, 7.43], [3.066, 2.507, 7.001], [4.503, 9.662, 9.457], [6.687, 7.838, 9.84], [1.595, 3.324, 9.597], [10.078, 6.045, 3.165], [8.715, 2.955, 6.907]], "Ta": [[4.971, 3.662, 8.549], [1.017, 4.136, 5.02], [2.004, 9.355, 1.355], [2.099, 9.659, 5.868], [8.068, 10.006, 7.394]]}}, "run_times": ["a learned potential's quench at 7 K/ps in LAMMPS, 4 melts to a run, 4 runs (400 to 402 atoms): 4,178 to 4,862 s each on 4 vCPUs (AMD EPYC).", "a learned potential's quench of 6 small cells in LAMMPS (84 atoms): 255 s on 4 vCPUs (AMD EPYC).", "r²SCAN relaxation, 6 runs (78 to 84 atoms): 41 to 93 s each on 16 vCPUs (Intel Xeon).", "r²SCAN single point, 6 runs (78 to 84 atoms): 8 to 22 s each on 16 vCPUs (AMD EPYC, Intel Xeon).", "HSE06 single point, 6 runs (78 to 84 atoms): 13 to 45 s each on 16 vCPUs (AMD EPYC, Intel Xeon)."]}